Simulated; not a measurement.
{"series": "Guests on sites of Cd at the I2 stacking fault on (0 0 0 1) in wurtzite CdSe", "what_changes": "the guest", "about": "These values are gathered from the members' own records, and the series may have further members that aren't given here. A pair of members is compared in the methods that have both. The methods disagree on it if two put it in opposite orders, each by more than any stated margin, and it's otherwise too close to tell if one is within that margin. Signs are counted likewise. A percentage is null where the mean size is within the margin. Agreement between methods doesn't show that they're right.", "quantities": [{"quantity": "the segregation energy on the site nearest the fault's middle, in eV", "methods_and_checks": [{"for": ["Mn on a site of Cd, neutral", "Co on a site of Cd, neutral"], "about": "Each energy is against a site far from the fault, and is negative where the fault binds the guest. r²SCAN relaxed a member in the DFT code, with plane waves and PAW, and any other functional is a single point on that structure, scaled to its own volume but for HSE06 and TASK. No segregation energy has been checked against a measurement."}, {"for": ["Fe on a site of Cd, at a charge of +1"], "about": "Each energy is against a site far from the fault, and is negative where the fault binds the guest. The fault is polar: in r²SCAN an electron's potential energy steps by −0.054 eV across it, as the height rises towards the cation face. So a positive guest lies 0.054 eV higher anywhere above the fault, until free carriers screen the step. Its energies are shifted to count from the crystal on the other side, with the repeated cell's own field taken out. Every method takes r²SCAN's step, so they agree more than they otherwise would. r²SCAN relaxed a member in the DFT code, with plane waves and PAW, and any other functional is a single point on that structure, scaled to its own volume but for HSE06 and TASK. No segregation energy has been checked against a measurement."}], "members": [{"member": "Mn on a site of Cd, neutral", "r2SCAN": 0.003, "HSE06": 0.006, "PBEsol": 0.004}, {"member": "Fe on a site of Cd, at a charge of +1", "r2SCAN": 0.027, "HSE06": 0.03, "PBEsol": 0.03}, {"member": "Co on a site of Cd, neutral", "r2SCAN": -0.016, "HSE06": -0.009, "PBEsol": -0.023}], "agreement": {"margin": 0.01, "all methods": {"on_each_member's_sign": {"agree": 1, "disagree": 0, "too_close_to_tell": 2}, "on_each_pair's_order": {"agree": 3, "disagree": 0}}, "HSE06 against r2SCAN": {"on_each_member's_sign": {"agree": 1, "disagree": 0, "too_close_to_tell": 2}, "on_each_pair's_order": {"agree": 3, "disagree": 0}, "mean_difference": 0.00433, "mean_absolute_difference_as_percent_of_the_mean_size": 28.3, "mean_absolute_difference_in_changes_between_members_as_percent_of_their_mean_size": 9.3}, "PBEsol against r2SCAN": {"on_each_member's_sign": {"agree": 2, "disagree": 0, "too_close_to_tell": 1}, "on_each_pair's_order": {"agree": 3, "disagree": 0}, "mean_difference": -0.001, "mean_absolute_difference_as_percent_of_the_mean_size": 23.9, "mean_absolute_difference_in_changes_between_members_as_percent_of_their_mean_size": 23.3}}}, {"quantity": "the segregation energy on the next site, 3.1 Å from the fault's middle, in eV", "methods_and_checks": [{"for": ["Mn on a site of Cd, neutral", "Co on a site of Cd, neutral"], "about": "Each energy is against a site far from the fault, and is negative where the fault binds the guest. r²SCAN relaxed a member in the DFT code, with plane waves and PAW, and any other functional is a single point on that structure, scaled to its own volume but for HSE06 and TASK. No segregation energy has been checked against a measurement."}, {"for": ["Fe on a site of Cd, at a charge of +1"], "about": "Each energy is against a site far from the fault, and is negative where the fault binds the guest. The fault is polar: in r²SCAN an electron's potential energy steps by −0.054 eV across it, as the height rises towards the cation face. So a positive guest lies 0.054 eV higher anywhere above the fault, until free carriers screen the step. Its energies are shifted to count from the crystal on the other side, with the repeated cell's own field taken out. Every method takes r²SCAN's step, so they agree more than they otherwise would. r²SCAN relaxed a member in the DFT code, with plane waves and PAW, and any other functional is a single point on that structure, scaled to its own volume but for HSE06 and TASK. No segregation energy has been checked against a measurement."}], "members": [{"member": "Mn on a site of Cd, neutral", "r2SCAN": 0.001, "HSE06": 0.002, "PBEsol": 0.002}, {"member": "Fe on a site of Cd, at a charge of +1", "r2SCAN": 0.007, "HSE06": 0.006, "PBEsol": 0.012}, {"member": "Co on a site of Cd, neutral", "r2SCAN": -0.015, "HSE06": -0.011, "PBEsol": -0.022}], "agreement": {"margin": 0.01, "all methods": {"on_each_member's_sign": {"agree": 1, "disagree": 0, "too_close_to_tell": 2}, "on_each_pair's_order": {"agree": 2, "disagree": 0, "too_close_to_tell": 1}}, "HSE06 against r2SCAN": {"on_each_member's_sign": {"agree": 1, "disagree": 0, "too_close_to_tell": 2}, "on_each_pair's_order": {"agree": 2, "disagree": 0, "too_close_to_tell": 1}, "mean_difference": 0.00133, "mean_absolute_difference_as_percent_of_the_mean_size": null, "mean_absolute_difference_in_changes_between_members_as_percent_of_their_mean_size": 22.7}, "PBEsol against r2SCAN": {"on_each_member's_sign": {"agree": 1, "disagree": 0, "too_close_to_tell": 2}, "on_each_pair's_order": {"agree": 2, "disagree": 0, "too_close_to_tell": 1}, "mean_difference": -0.000333, "mean_absolute_difference_as_percent_of_the_mean_size": null, "mean_absolute_difference_in_changes_between_members_as_percent_of_their_mean_size": 54.5}}}]}